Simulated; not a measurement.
{"formula": "La8S11", "space_group": "Cmcm", "property": "Bader charges", "method": {"name": "r²SCAN+rVV10, with Bader's analysis of the density", "program": "our DFT code", "known_error": "In our tests on over 100 crystals, our DFT code's and VASP's mean charges of an element differed by 0.01 e in the median, and by about 0.3 e at most, in perchlorates, where our DFT code's match a calculation with all the electrons."}, "notes": ["Sites are numbered by element in the order of the structure's list, and are given only where an element's atoms differ by 0.05 e or more.", "A Bader charge is not an oxidation state: in a salt it's usually smaller, and in an alloy it also counts how the atoms share the space.", "Our own script averages the atoms' charges, and gives any maximum of the density on a bond between two like atoms of a non-metal or metalloid to those atoms.", "Electrons between the atoms, as in an electride, count as an atom's unless the density has a maximum there."], "structure": {"cell": {"a": 4.039, "b": 13.753, "c": 36.628}, "sites": [["La", "4a", 0, 0, 0], ["La", "4c", 0, 0.4926, 0.25], ["La", "8f", 0, 0.0202, 0.6329], ["La", "8f", 0, 0.2395, 0.183], ["La", "8f", 0, 0.2578, 0.5583], ["S", "4c", 0, 0.14, 0.25], ["S", "8f", 0, 0.0937, 0.0689], ["S", "8f", 0, 0.1168, 0.7038], ["S", "8f", 0, 0.3358, 0.1112], ["S", "8f", 0, 0.3533, 0.0158], ["S", "8f", 0, 0.4011, 0.6654]], "relaxed_in": "r²SCAN+rVV10", "starting_structure": "a guess, made by putting other elements into another crystal's structure, and relaxing or resizing it with learned potentials"}, "values": {"mean_charges_e": {"La": 1.85, "S": -1.34}, "charges_of_unlike_sites_e": {"La1": 1.82, "La2": 1.9, "La3": 1.82, "La4": 1.82, "La5": 1.89, "S1": -1.28, "S2": -1.31, "S3": -1.35, "S4": -1.36, "S5": -1.35, "S6": -1.37}, "mean_basin_volumes_Å3": {"La": 21.7, "S": 30.5}}, "ground_state": {"method": "r²SCAN+rVV10", "program": "our DFT code", "energy_above_hull_meV_per_atom": 37, "magnetic_order": "none"}, "notes_on_the_results": {"notes": ["The remaining notes are on the crystal's structure and ground state.", "The ground state's Fermi level lies about 1.1 eV above a gap of about 1.5 eV, with 4 electrons between them for every 38 atoms."]}, "run_times": {"this_property": ["Our DFT code, r²SCAN+rVV10 single point with Bader charges (38 atoms, 96 k-points): 80 s on 16 vCPUs (Intel Xeon)."]}}